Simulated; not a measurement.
{"formula": "Au2HfTe3", "space_group": "C2/m", "property": "band gap", "method": {"name": "HSE06, without phonons or spin–orbit coupling, but for the values that name the coupling", "program": "dft", "known_error": "In our tests on 27 semiconductors to which it gave under 1 eV, HSE06 missed the measured gap by 0.2 eV on average."}, "notes": ["The change that spin–orbit coupling makes to the gap is from HSE06 made self-consistent with it.", "In our tests on 16 gaps under 4 eV, HSE06 with the coupling was 0.2 eV narrower than measured on average, and it can be 1 eV narrower in an ionic crystal.", "Coordinates of k are in the reciprocal axes of the conventional cell."], "structure": {"cell": {"a": 20.597, "b": 4.187, "c": 7.5, "beta": 96.11}, "sites": [["Au", "4i", 0.0498, 0, 0.1507], ["Au", "4i", 0.2962, 0, 0.5438], ["Hf", "4i", 0.3537, 0, 0.9352], ["Te", "4i", 0.0938, 0, 0.8218], ["Te", "4i", 0.2457, 0, 0.1924], ["Te", "4i", 0.4248, 0, 0.6236]], "relaxed_in": "r²SCAN+rVV10", "starting_structure": "a guess, made by putting other elements into another crystal's structure, and relaxing or resizing it with learned potentials"}, "values": {"band_gap_eV": 0.81, "gap_type": "direct", "valence_top_at": "zone-boundary point k = (1, 0, 0)", "conduction_bottom_at": "zone-boundary point k = (1, 0, 0)", "least_direct_gap_eV": 0.81, "band_gap_with_spin_orbit_eV": 0.71, "gap_type_with_spin_orbit": "indirect", "least_direct_gap_with_spin_orbit_eV": 0.81}, "ground_state": {"method": "r²SCAN+rVV10", "program": "dft", "energy_above_hull_meV_per_atom": 45, "band_gap_eV": 0.42, "band_gap_with_spin_orbit_eV": 0.41, "magnetic_order": "none"}, "notes_on_the_results": {"notes": ["The conduction bands are as low at a point near k = (0.88, 0.38, −0.37), to within 0.01 eV.", "The coupling changes the ground state's gap by at most a third, and on average narrows its direct gaps by under a third of the least one, so the bands are taken not to be inverted by it."]}, "run_times": {"this_property": ["HSE06 single point with band energies, 4 runs (12 atoms): from 24 s (15 k-points, bands at 10 k-points) to 54 s (64 k-points, bands at 7 k-points) on 16 vCPUs (AMD EPYC), summing to 2.6 min.", "HSE06+SOC single point with band energies (12 atoms, 36 k-points, bands at 1 k-point): 2.5 min on 32 vCPUs (AMD EPYC).", "Together these used 2.0 vCPU-hours."]}}